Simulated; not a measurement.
{"property": "local vibrational modes of a defect", "host": "zinc-blende GaAs", "formula": "GaAs", "defect": "Cu on a site of Ga paired with Si on a site of Ga", "symbol": "Cu_Ga–Si_Ga", "charge": "0", "method": "Plane-wave PAW DFT in VASP 6.6.1, in the meta-GGA r²SCAN, was to relax the defect in a supercell, of 64 sites with a 2×2×2 k-mesh, and find its modes by finite displacements. The form and spin that it starts from were the lowest at this charge in HSE06, in a search of many sites, shapes and spins in our DFT code, on an earlier build, in which this charge is stable for some Fermi levels. That leaves out states whose carrier spreads into the host's bands. Such a search misses a lower form in about 4% of cases.", "no_result_in_r²SCAN_in_that_cell": "Its highest filled level and its lowest empty one nearly coincide. So it has no wavenumbers here, which doesn't show that the real defect lacks local modes.", "run_times": ["r²SCAN relaxation, force constants and local modes, in VASP, with no result: 1,474 s on 32 vCPUs (AMD EPYC)."]}